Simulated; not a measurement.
{"series": "Thermal ALD on tetragonal MoSi₂(110) with SiH3CH3", "what_changes": "the metal's precursor", "about": "These values are gathered from the members' own records, and the series may have further members that aren't given here. A pair of members is compared in the methods that have both. The methods disagree on it if two put it in opposite orders, each by more than any stated margin, and it's otherwise too close to tell if one is within that margin. Signs are counted likewise. A percentage is null where the mean size is within the margin. Agreement between methods doesn't show that they're right.", "quantities": [{"quantity": "the lowest temperature at which the film grows, limited or not, in K", "methods_and_checks": ["Our own mean-field simulations of thermal ALD on one face of the film, every 25 °C from 50 to 650 °C, with rate constants from plane-wave DFT: rev-vdW-DF2's structures and vibrations, and each functional's single points. Doses are 10 Pa of the precursor for 2 s and 100 Pa of each co-reactant for 10 s. optB88-vdW is close kin to rev-vdW-DF2, and RPBE has no dispersion, which can give a molecule a false barrier to landing. The model has only the film's own surface and buries free carbon only where a quantity says so, so it can miss the decomposition that ends a real window. It assumes that by-products never return, so that an uphill cycle can run, that a dose of Si or B limits itself, and that just one layer of a compound film can react in a cycle, and mixes freely. It also assumes that H and a co-reactant's own species don't crowd the precursor's, though in DFT's layers they do. Many windows rest on that, so a note gives rev-vdW-DF2's value with shared crowding where it differs. Each cycle has its own list of steps, whose choice can change a carbon-bearing precursor's growth hundreds of times, and decide whether there is any. A full layer can jam, since a step's products need their whole size in it, which can give a false lack of growth. Growth can be very sensitive to those sizes: making one residue 7% smaller cut one cycle's a hundredfold, and giving fragments that differ only in H their own sizes, in place of one, moved some onsets by over 200 K, in several functionals alike. Growth counts as the film's where it's near its composition, the precursor doesn't go on depositing with its residues, and no one foreign solid stays favoured, with over one atom a nm² of its foreign elements on the face, through all the doses (in unlimited growth, the precursor's) of the last cycle, or of most of the last ones where they swing. One usually is after some dose, so a real film may be impure. Growth doesn't count as self-limited where a longer dose of the precursor, or of a co-reactant with Al or Zn, was found to raise the deposit steeply, to several layers. All four functionals put every checked deposition from a halide, a carbonyl or RuO4 too far uphill, by about half of its enthalpy's mean size, so a lack of growth, or etching, may be false even where they agree. This model missed our pass mark against published processes (70% of each outcome right, and temperatures within 50 K, better than guessing their median and 75% in order). So did an earlier version, whose cases guided its changes. It ran at its own doses, on flat faces, and is fitted to no case, but wasn't built blind to any. Growth counted, self-limited or not, at any temperature that the paper tried, unless one foreign solid stayed favoured. The figures are rev-vdW-DF2's. Its new cases are too few for a pass. Of 6 processes that grew the metal, it grew it in 3, but all of those are just old cases with one more dose. In 6 that grew an oxide or a nitride, it grew no metal, but nothing else either. For 7 precursors, its temperatures of decomposition were a mean 219 K from the published ones (42% of the absolute temperature; +162 K with its sign), or 120 K (23%; +40 K) if their carbon can become graphite, against 85 K for guessing their median. Many of the published ones are only upper bounds, and one is disputed. On the old cases, which are no test of the changes, it grew the metal in 19 of the 24 that did (RPBE in 4, and rev-vdW-DF2 in 2 if every adsorbate crowds every other), and wrongly in 3 of the 11 that didn't. It was off by 78 K (16%; +58 K) in 18 lowest reported temperatures of growth, against 47 K for guessing, and by 267 K (50%; +255 K) in 8 of decomposition, or 126 K (24%; +37 K) with graphite, against 86 K. Temperatures outside 50 to 650 °C count as those ends, and without graphite 9 of the 15 precursors didn't decompose below 650 °C. Most of the processes that grew the metal burn the ligands of Ru, Rh or Ir, and none confirms the model's growth from a chloride, or of a silicide or an aluminide. The model also missed our pass mark on published processes for Co, Cu, Ni, Pt, W and four nitrides, with no silicide or aluminide among them. They were listed beforehand, but the model was then changed after runs on closely related cycles, and a few weren't calculated. In rev-vdW-DF2 it grew the metal in 13 of 15 that did (7 if every adsorbate crowds every other, and 4 in RPBE), though two of those were only a Cu precursor's own decomposition. The count stayed at 13 until more of nitrogen's steps were added, which made it 14, but that came after these results had been seen, so the gain is no test. It grew the metal in just 2 of 12 more that had been set aside as poorer tests. It grew a conducting nitride in 2 of 10 that did, and only from 450 °C. Of 28 that gave an oxide, another nitride or nothing, it wrongly grew the conductor in 11 (4 with that crowding), and nothing in 14. With O₂ or O₃ as the only co-reactant, all 12 processes of Co, Cu, Ni and W really gave oxides, but it gave the metal in 7. It was off by a mean 122 K (23% of the absolute temperature; +89 K with its sign) in 11 lowest reported temperatures of growth, most of all on the nitrides, against 79 K for guessing their median. In 11 temperatures of decomposition, many only bounds and none on Cu or Ni, it was off by 264 K (51%; +264 K), or 135 K (26%; +84 K) with graphite, against 66 K. Those figures count as 650 °C the 2 that didn't grow below that, and the 7 that didn't decompose (1 with graphite)."], "members": [{"member": "Mo((CH3)3CN)2(N(CH3)2)2", "note": "None up to 923 K in rev-vdW-DF2, r²SCAN+rVV10, optB88-vdW and RPBE. Any metal from the precursor by itself grows at this compound face's rates, though it would soon cover the face, so such growth may be false. The precursor's carbon has no sink in the model's main runs, so any that stays shuts the face, and limits the growth by assumption. A lack of deposition by the precursor alone, or a window's upper end, is therefore no sign that it's stable. In the other limit, if its carbon can also become graphite with no barrier, which may be too easy, the precursor alone first goes on depositing at 400 °C in rev-vdW-DF2. Only bare C atoms and chains become graphite, so any other fragments can jam the face, and delay that by over 100 K."}, {"member": "Mo(C6H6)2", "note": "None up to 923 K in rev-vdW-DF2, r²SCAN+rVV10, optB88-vdW and RPBE. The precursor's carbon has no sink in the model's main runs, so any that stays shuts the face, and limits the growth by assumption. A lack of deposition by the precursor alone, or a window's upper end, is therefore no sign that it's stable. In the other limit, if its carbon can also become graphite with no barrier, which may be too easy, the precursor alone first goes on depositing at 475 °C in rev-vdW-DF2. Only bare C atoms and chains become graphite, so any other fragments can jam the face, and delay that by over 100 K."}, {"member": "Mo(CO)6", "note": "None up to 923 K in rev-vdW-DF2, r²SCAN+rVV10, optB88-vdW and RPBE. Any metal from the precursor by itself grows at this compound face's rates, though it would soon cover the face, so such growth may be false. The precursor's carbon has no sink in the model's main runs, so any that stays shuts the face, and limits the growth by assumption. A lack of deposition by the precursor alone, or a window's upper end, is therefore no sign that it's stable. In the other limit, if its carbon can also become graphite with no barrier, which may be too easy, the precursor alone first goes on depositing at 225 °C in rev-vdW-DF2. Only bare C atoms and chains become graphite, so any other fragments can jam the face, and delay that by over 100 K."}, {"member": "Mo(N(CH3)2)4", "note": "None up to 923 K in rev-vdW-DF2, r²SCAN+rVV10, optB88-vdW and RPBE. Any metal from the precursor by itself grows at this compound face's rates, though it would soon cover the face, so such growth may be false. The precursor's carbon has no sink in the model's main runs, so any that stays shuts the face, and limits the growth by assumption. A lack of deposition by the precursor alone, or a window's upper end, is therefore no sign that it's stable. In the other limit, if its carbon can also become graphite with no barrier, which may be too easy, the precursor alone first goes on depositing at 225 °C in rev-vdW-DF2. Only bare C atoms and chains become graphite, so any other fragments can jam the face, and delay that by over 100 K."}, {"member": "Mo(PF3)6", "note": "None up to 923 K in rev-vdW-DF2, r²SCAN+rVV10, optB88-vdW and RPBE."}, {"member": "MoBr4", "note": "None up to 923 K in rev-vdW-DF2, r²SCAN+rVV10, optB88-vdW and RPBE. With shared crowding, 573 K. The cycles already deposit from 673 K in r²SCAN+rVV10 (solid C), and only the favouring of that solid keeps this from counting. How much of it would form wasn't calculated. Any metal from the precursor by itself grows at this compound face's rates, though it would soon cover the face, so such growth may be false. MoBr3 leaves as fast as its vapour pressure in the model allows at 400 to 475 °C in r²SCAN+rVV10. That rate is an upper bound, and the pressure can be several powers of ten off, so any etching, onset or end of growth there is unsure."}, {"member": "MoCl4", "note": "None up to 923 K in rev-vdW-DF2, r²SCAN+rVV10, optB88-vdW and RPBE. With shared crowding, 548 K. The cycles already deposit from 573 K in r²SCAN+rVV10 (solid C) and 448 K in optB88-vdW (solid C), and only the favouring of that solid keeps this from counting. How much of it would form wasn't calculated. MoCl3 leaves as fast as its vapour pressure in the model allows at 350 to 375 and 425 °C in r²SCAN+rVV10. That rate is an upper bound, and the pressure can be several powers of ten off, so any etching, onset or end of growth there is unsure."}, {"member": "MoCl5", "note": "None up to 923 K in rev-vdW-DF2, r²SCAN+rVV10, optB88-vdW and RPBE. With shared crowding, 548 K. MoCl4 leaves as fast as its vapour pressure in the model allows at 75 °C in optB88-vdW. That rate is an upper bound, and the pressure can be several powers of ten off, so any etching, onset or end of growth there is unsure. In rev-vdW-DF2 at 275 to 300 and 400 °C a dose converts or removes nearly all of the main solid in the one layer within reach, so with a deeper reach it might go on."}, {"member": "MoF5", "note": "None up to 923 K in rev-vdW-DF2, r²SCAN+rVV10, optB88-vdW and RPBE. With shared crowding, 473 K. The cycles already deposit from 698 K in r²SCAN+rVV10 (solid C), and only the favouring of that solid keeps this from counting. How much of it would form wasn't calculated. Any metal from the precursor by itself grows at this compound face's rates, though it would soon cover the face, so such growth may be false. MoF3 or MoF4 leaves as fast as its vapour pressure in the model allows at 100 to 150 °C in rev-vdW-DF2; 200 to 325 and 475 °C in r²SCAN+rVV10; 150 to 250 °C in optB88-vdW. That rate is an upper bound, and the pressure can be several powers of ten off, so any etching, onset or end of growth there is unsure. At 75 °C in optB88-vdW the cycles don't settle, but swing, and their mean is given. Such swings need the model's uniform layer, and may not be real."}, {"member": "MoF6", "note": "None up to 923 K in rev-vdW-DF2, r²SCAN+rVV10, optB88-vdW and RPBE. With shared crowding, 598 K. MoF4 or MoF5 leaves as fast as its vapour pressure in the model allows at 100 to 125 °C in rev-vdW-DF2; 50 °C in r²SCAN+rVV10; 50 °C in optB88-vdW. That rate is an upper bound, and the pressure can be several powers of ten off, so any etching, onset or end of growth there is unsure. Near or below the simulated amounts of F*, DFT's layers rebuild the face or react, so their saturation is unsure, and a real face may go on reacting."}, {"member": "MoH2Cp2", "note": "None up to 923 K in rev-vdW-DF2, r²SCAN+rVV10, optB88-vdW and RPBE. As the precursor lands, a ligand already lets go of much of its hold on the metal, so its binding includes that, and its first barriers aren't those of the whole molecule. Whether a search finds such a form is partly chance, and can make similar precursors' binding differ by over 2 eV. The precursor's carbon has no sink in the model's main runs, so any that stays shuts the face, and limits the growth by assumption. A lack of deposition by the precursor alone, or a window's upper end, is therefore no sign that it's stable. In the other limit, if its carbon can also become graphite with no barrier, which may be too easy, the precursor alone first goes on depositing at 575 °C in rev-vdW-DF2. Only bare C atoms and chains become graphite, so any other fragments can jam the face, and delay that by over 100 K."}, {"member": "MoI4", "note": "None up to 923 K in rev-vdW-DF2, r²SCAN+rVV10, optB88-vdW and RPBE. Any metal from the precursor by itself grows at this compound face's rates, though it would soon cover the face, so such growth may be false. MoI3 leaves as fast as its vapour pressure in the model allows at 400 to 475 °C in rev-vdW-DF2; 425 to 575 °C in r²SCAN+rVV10; 425 to 500 °C in optB88-vdW. That rate is an upper bound, and the pressure can be several powers of ten off, so any etching, onset or end of growth there is unsure. In rev-vdW-DF2 MoI4's dose is over 10,000 times its vapour pressure at 50 to 75 °C, so it would probably just condense there. The model doesn't let it, so any growth there may be false."}, {"member": "MoO2Br2", "note": "None up to 923 K in rev-vdW-DF2, r²SCAN+rVV10 and RPBE. The cycles already deposit from 748 K in rev-vdW-DF2 (solid SiO2), 873 K in optB88-vdW (solid SiO2) and 698 K in RPBE (solid SiO2), and only the favouring of that solid keeps this from counting. How much of it would form wasn't calculated. MoO2Br or SiO leaves as fast as its vapour pressure in the model allows at 550 to 600 °C in rev-vdW-DF2; 500 and 550 to 650 °C in optB88-vdW; 425 to 475 °C in RPBE. That rate is an upper bound, and the pressure can be several powers of ten off, so any etching, onset or end of growth there is unsure. At 625 °C in optB88-vdW the cycles don't settle, but swing, and their mean is given. Such swings need the model's uniform layer, and may not be real.", "optB88-vdW": 898.0}, {"member": "MoO2Cl2", "note": "None up to 923 K in rev-vdW-DF2, r²SCAN+rVV10 and RPBE. With shared crowding, 573 K. The cycles already deposit from 498 K in rev-vdW-DF2 (solid C), 898 K in r²SCAN+rVV10 (solid SiO2), 473 K in optB88-vdW (solid C) and 723 K in RPBE (solid SiO2), and only the favouring of that solid keeps this from counting. How much of it would form wasn't calculated. MoO2Cl or SiO leaves as fast as its vapour pressure in the model allows at 475 and 550 to 600 °C in rev-vdW-DF2; 550 to 650 °C in optB88-vdW; 425 to 475 °C in RPBE. That rate is an upper bound, and the pressure can be several powers of ten off, so any etching, onset or end of growth there is unsure. At 625 °C in optB88-vdW the cycles don't settle, but swing, and their mean is given. Such swings need the model's uniform layer, and may not be real.", "optB88-vdW": 898.0}, {"member": "MoOCl4", "note": "None up to 923 K in rev-vdW-DF2 and RPBE. The cycles already deposit from 623 K in rev-vdW-DF2 (solid C) and 648 K in optB88-vdW (solid C), and only the favouring of that solid keeps this from counting. How much of it would form wasn't calculated. MoOCl3 or SiO leaves as fast as its vapour pressure in the model allows at 550 to 650 °C in rev-vdW-DF2; 50 and 550 to 650 °C in optB88-vdW. That rate is an upper bound, and the pressure can be several powers of ten off, so any etching, onset or end of growth there is unsure. At 325 and 400 °C in rev-vdW-DF2; 325 °C in optB88-vdW the cycles don't settle, but swing, and their mean is given. Such swings need the model's uniform layer, and may not be real. In rev-vdW-DF2 at 300 to 400 °C a dose converts or removes nearly all of the main solid in the one layer within reach, so with a deeper reach it might go on.", "r²SCAN+rVV10": 923.0, "optB88-vdW": 698.0}]}, {"quantity": "the lowest temperature at which the precursor by itself goes on depositing its metal, or a carbide, nitride, oxide or phosphide of it, in K", "methods_and_checks": ["Our own mean-field simulations of thermal ALD on one face of the film, every 25 °C from 50 to 650 °C, with rate constants from plane-wave DFT: rev-vdW-DF2's structures and vibrations, and each functional's single points. Doses are 10 Pa of the precursor for 2 s and 100 Pa of each co-reactant for 10 s. optB88-vdW is close kin to rev-vdW-DF2, and RPBE has no dispersion, which can give a molecule a false barrier to landing. The model has only the film's own surface and buries free carbon only where a quantity says so, so it can miss the decomposition that ends a real window. It assumes that by-products never return, so that an uphill cycle can run, that a dose of Si or B limits itself, and that just one layer of a compound film can react in a cycle, and mixes freely. It also assumes that H and a co-reactant's own species don't crowd the precursor's, though in DFT's layers they do. Many windows rest on that, so a note gives rev-vdW-DF2's value with shared crowding where it differs. Each cycle has its own list of steps, whose choice can change a carbon-bearing precursor's growth hundreds of times, and decide whether there is any. A full layer can jam, since a step's products need their whole size in it, which can give a false lack of growth. Growth can be very sensitive to those sizes: making one residue 7% smaller cut one cycle's a hundredfold, and giving fragments that differ only in H their own sizes, in place of one, moved some onsets by over 200 K, in several functionals alike. Growth counts as the film's where it's near its composition, the precursor doesn't go on depositing with its residues, and no one foreign solid stays favoured, with over one atom a nm² of its foreign elements on the face, through all the doses (in unlimited growth, the precursor's) of the last cycle, or of most of the last ones where they swing. One usually is after some dose, so a real film may be impure. Growth doesn't count as self-limited where a longer dose of the precursor, or of a co-reactant with Al or Zn, was found to raise the deposit steeply, to several layers. All four functionals put every checked deposition from a halide, a carbonyl or RuO4 too far uphill, by about half of its enthalpy's mean size, so a lack of growth, or etching, may be false even where they agree. This model missed our pass mark against published processes (70% of each outcome right, and temperatures within 50 K, better than guessing their median and 75% in order). So did an earlier version, whose cases guided its changes. It ran at its own doses, on flat faces, and is fitted to no case, but wasn't built blind to any. Growth counted, self-limited or not, at any temperature that the paper tried, unless one foreign solid stayed favoured. The figures are rev-vdW-DF2's. Its new cases are too few for a pass. Of 6 processes that grew the metal, it grew it in 3, but all of those are just old cases with one more dose. In 6 that grew an oxide or a nitride, it grew no metal, but nothing else either. For 7 precursors, its temperatures of decomposition were a mean 219 K from the published ones (42% of the absolute temperature; +162 K with its sign), or 120 K (23%; +40 K) if their carbon can become graphite, against 85 K for guessing their median. Many of the published ones are only upper bounds, and one is disputed. On the old cases, which are no test of the changes, it grew the metal in 19 of the 24 that did (RPBE in 4, and rev-vdW-DF2 in 2 if every adsorbate crowds every other), and wrongly in 3 of the 11 that didn't. It was off by 78 K (16%; +58 K) in 18 lowest reported temperatures of growth, against 47 K for guessing, and by 267 K (50%; +255 K) in 8 of decomposition, or 126 K (24%; +37 K) with graphite, against 86 K. Temperatures outside 50 to 650 °C count as those ends, and without graphite 9 of the 15 precursors didn't decompose below 650 °C. Most of the processes that grew the metal burn the ligands of Ru, Rh or Ir, and none confirms the model's growth from a chloride, or of a silicide or an aluminide. The model also missed our pass mark on published processes for Co, Cu, Ni, Pt, W and four nitrides, with no silicide or aluminide among them. They were listed beforehand, but the model was then changed after runs on closely related cycles, and a few weren't calculated. In rev-vdW-DF2 it grew the metal in 13 of 15 that did (7 if every adsorbate crowds every other, and 4 in RPBE), though two of those were only a Cu precursor's own decomposition. The count stayed at 13 until more of nitrogen's steps were added, which made it 14, but that came after these results had been seen, so the gain is no test. It grew the metal in just 2 of 12 more that had been set aside as poorer tests. It grew a conducting nitride in 2 of 10 that did, and only from 450 °C. Of 28 that gave an oxide, another nitride or nothing, it wrongly grew the conductor in 11 (4 with that crowding), and nothing in 14. With O₂ or O₃ as the only co-reactant, all 12 processes of Co, Cu, Ni and W really gave oxides, but it gave the metal in 7. It was off by a mean 122 K (23% of the absolute temperature; +89 K with its sign) in 11 lowest reported temperatures of growth, most of all on the nitrides, against 79 K for guessing their median. In 11 temperatures of decomposition, many only bounds and none on Cu or Ni, it was off by 264 K (51%; +264 K), or 135 K (26%; +84 K) with graphite, against 66 K. Those figures count as 650 °C the 2 that didn't grow below that, and the 7 that didn't decompose (1 with graphite)."], "members": [{"member": "Mo((CH3)3CN)2(N(CH3)2)2", "note": "No temperature can be given in rev-vdW-DF2, r²SCAN+rVV10 and RPBE. With shared crowding, 923 K. Any metal from the precursor by itself grows at this compound face's rates, though it would soon cover the face, so such growth may be false. The precursor's carbon has no sink in the model's main runs, so any that stays shuts the face, and limits the growth by assumption. A lack of deposition by the precursor alone, or a window's upper end, is therefore no sign that it's stable. In the other limit, if its carbon can also become graphite with no barrier, which may be too easy, the precursor alone first goes on depositing at 400 °C in rev-vdW-DF2. Only bare C atoms and chains become graphite, so any other fragments can jam the face, and delay that by over 100 K.", "optB88-vdW": 898.0}, {"member": "Mo(C6H6)2", "note": "No temperature can be given in rev-vdW-DF2, r²SCAN+rVV10, optB88-vdW and RPBE. The precursor's carbon has no sink in the model's main runs, so any that stays shuts the face, and limits the growth by assumption. A lack of deposition by the precursor alone, or a window's upper end, is therefore no sign that it's stable. In the other limit, if its carbon can also become graphite with no barrier, which may be too easy, the precursor alone first goes on depositing at 475 °C in rev-vdW-DF2. Only bare C atoms and chains become graphite, so any other fragments can jam the face, and delay that by over 100 K."}, {"member": "Mo(CO)6", "note": "No temperature can be given in RPBE. Any metal from the precursor by itself grows at this compound face's rates, though it would soon cover the face, so such growth may be false. The precursor's carbon has no sink in the model's main runs, so any that stays shuts the face, and limits the growth by assumption. A lack of deposition by the precursor alone, or a window's upper end, is therefore no sign that it's stable. In the other limit, if its carbon can also become graphite with no barrier, which may be too easy, the precursor alone first goes on depositing at 225 °C in rev-vdW-DF2. Only bare C atoms and chains become graphite, so any other fragments can jam the face, and delay that by over 100 K.", "rev-vdW-DF2": 498.0, "r²SCAN+rVV10": 523.0, "optB88-vdW": 498.0}, {"member": "Mo(N(CH3)2)4", "note": "No temperature can be given in RPBE. Any metal from the precursor by itself grows at this compound face's rates, though it would soon cover the face, so such growth may be false. The precursor's carbon has no sink in the model's main runs, so any that stays shuts the face, and limits the growth by assumption. A lack of deposition by the precursor alone, or a window's upper end, is therefore no sign that it's stable. In the other limit, if its carbon can also become graphite with no barrier, which may be too easy, the precursor alone first goes on depositing at 225 °C in rev-vdW-DF2. Only bare C atoms and chains become graphite, so any other fragments can jam the face, and delay that by over 100 K.", "rev-vdW-DF2": 498.0, "r²SCAN+rVV10": 523.0, "optB88-vdW": 473.0}, {"member": "Mo(PF3)6", "note": "None up to 923 K in rev-vdW-DF2, r²SCAN+rVV10, optB88-vdW and RPBE."}, {"member": "MoBr4", "note": "None up to 923 K in r²SCAN+rVV10. Any metal from the precursor by itself grows at this compound face's rates, though it would soon cover the face, so such growth may be false. MoBr3 leaves as fast as its vapour pressure in the model allows at 400 °C in r²SCAN+rVV10. That rate is an upper bound, and the pressure can be several powers of ten off, so any etching, onset or end of growth there is unsure.", "rev-vdW-DF2": 798.0, "optB88-vdW": 798.0, "RPBE": 648.0}, {"member": "MoCl4", "note": "None up to 923 K in rev-vdW-DF2, r²SCAN+rVV10, optB88-vdW and RPBE."}, {"member": "MoCl5", "note": "None up to 923 K in rev-vdW-DF2, r²SCAN+rVV10, optB88-vdW and RPBE."}, {"member": "MoF5", "note": "None up to 923 K in r²SCAN+rVV10 and RPBE. Any metal from the precursor by itself grows at this compound face's rates, though it would soon cover the face, so such growth may be false. MoF3 or MoF4 leaves as fast as its vapour pressure in the model allows at 100 to 150 °C in rev-vdW-DF2; 200 to 325 and 475 °C in r²SCAN+rVV10; 150 to 250 °C in optB88-vdW. That rate is an upper bound, and the pressure can be several powers of ten off, so any etching, onset or end of growth there is unsure.", "rev-vdW-DF2": 698.0, "optB88-vdW": 698.0}, {"member": "MoF6", "note": "None up to 923 K in rev-vdW-DF2, r²SCAN+rVV10, optB88-vdW and RPBE. Near or below the simulated amounts of F*, DFT's layers rebuild the face or react, so their saturation is unsure, and a real face may go on reacting."}, {"member": "MoH2Cp2", "note": "No temperature can be given in rev-vdW-DF2, r²SCAN+rVV10, optB88-vdW and RPBE. As the precursor lands, a ligand already lets go of much of its hold on the metal, so its binding includes that, and its first barriers aren't those of the whole molecule. Whether a search finds such a form is partly chance, and can make similar precursors' binding differ by over 2 eV. The precursor's carbon has no sink in the model's main runs, so any that stays shuts the face, and limits the growth by assumption. A lack of deposition by the precursor alone, or a window's upper end, is therefore no sign that it's stable. In the other limit, if its carbon can also become graphite with no barrier, which may be too easy, the precursor alone first goes on depositing at 575 °C in rev-vdW-DF2. Only bare C atoms and chains become graphite, so any other fragments can jam the face, and delay that by over 100 K."}, {"member": "MoI4", "note": "Any metal from the precursor by itself grows at this compound face's rates, though it would soon cover the face, so such growth may be false. MoI3 leaves as fast as its vapour pressure in the model allows at 400 to 475 °C in rev-vdW-DF2; 425 to 575 °C in r²SCAN+rVV10; 425 to 500 °C in optB88-vdW. That rate is an upper bound, and the pressure can be several powers of ten off, so any etching, onset or end of growth there is unsure. In rev-vdW-DF2 MoI4's dose is over 10,000 times its vapour pressure at 50 to 75 °C, so it would probably just condense there. The model doesn't let it, so any growth there may be false.", "rev-vdW-DF2": 648.0, "r²SCAN+rVV10": 748.0, "optB88-vdW": 648.0, "RPBE": 573.0}, {"member": "MoO2Br2", "note": "None up to 923 K in rev-vdW-DF2, r²SCAN+rVV10, optB88-vdW and RPBE. MoO2Br or SiO leaves as fast as its vapour pressure in the model allows at 550 to 575 °C in rev-vdW-DF2; 500 and 575 °C in optB88-vdW; 425 °C in RPBE. That rate is an upper bound, and the pressure can be several powers of ten off, so any etching, onset or end of growth there is unsure."}, {"member": "MoO2Cl2", "note": "None up to 923 K in rev-vdW-DF2, r²SCAN+rVV10, optB88-vdW and RPBE. SiO leaves as fast as its vapour pressure in the model allows at 550 °C in rev-vdW-DF2; 425 °C in RPBE. That rate is an upper bound, and the pressure can be several powers of ten off, so any etching, onset or end of growth there is unsure."}, {"member": "MoOCl4", "note": "None up to 923 K in rev-vdW-DF2, r²SCAN+rVV10, optB88-vdW and RPBE."}], "agreement": {"margin": 25.0, "all methods but RPBE": {"on_each_member's_sign": {"agree": 5, "disagree": 0}, "on_each_pair's_order": {"agree": 9, "disagree": 0, "too_close_to_tell": 1}}, "all methods": {"on_each_member's_sign": {"agree": 5, "disagree": 0}, "on_each_pair's_order": {"agree": 9, "disagree": 0, "too_close_to_tell": 1}}, "rev-vdW-DF2 against optB88-vdW": {"on_each_member's_sign": {"agree": 5, "disagree": 0}, "on_each_pair's_order": {"agree": 9, "disagree": 0, "too_close_to_tell": 1}, "mean_difference": 5.0, "mean_absolute_difference_as_percent_of_the_mean_size": 0.8, "mean_absolute_difference_in_changes_between_members_as_percent_of_their_mean_size": 5.9}, "r²SCAN+rVV10 against optB88-vdW": {"on_each_member's_sign": {"agree": 3, "disagree": 0}, "on_each_pair's_order": {"agree": 2, "disagree": 0, "too_close_to_tell": 1}, "mean_difference": 58.3, "mean_absolute_difference_as_percent_of_the_mean_size": 10.8, "mean_absolute_difference_in_changes_between_members_as_percent_of_their_mean_size": 42.9}, "RPBE against optB88-vdW": {"on_each_member's_sign": {"agree": 2, "disagree": 0}, "on_each_pair's_order": {"agree": 1, "disagree": 0}, "mean_difference": -112.0, "mean_absolute_difference_as_percent_of_the_mean_size": 15.6, "mean_absolute_difference_in_changes_between_members_as_percent_of_their_mean_size": 50.0}}}, {"quantity": "the lowest temperature at which one dose of the precursor by itself leaves a C atom a nm² in broken ligands, in K", "methods_and_checks": ["Our own mean-field simulations of thermal ALD on one face of the film, every 25 °C from 50 to 650 °C, with rate constants from plane-wave DFT: rev-vdW-DF2's structures and vibrations, and each functional's single points. Doses are 10 Pa of the precursor for 2 s and 100 Pa of each co-reactant for 10 s. optB88-vdW is close kin to rev-vdW-DF2, and RPBE has no dispersion, which can give a molecule a false barrier to landing. The model has only the film's own surface and buries free carbon only where a quantity says so, so it can miss the decomposition that ends a real window. It assumes that by-products never return, so that an uphill cycle can run, that a dose of Si or B limits itself, and that just one layer of a compound film can react in a cycle, and mixes freely. It also assumes that H and a co-reactant's own species don't crowd the precursor's, though in DFT's layers they do. Many windows rest on that, so a note gives rev-vdW-DF2's value with shared crowding where it differs. Each cycle has its own list of steps, whose choice can change a carbon-bearing precursor's growth hundreds of times, and decide whether there is any. A full layer can jam, since a step's products need their whole size in it, which can give a false lack of growth. Growth can be very sensitive to those sizes: making one residue 7% smaller cut one cycle's a hundredfold, and giving fragments that differ only in H their own sizes, in place of one, moved some onsets by over 200 K, in several functionals alike. Growth counts as the film's where it's near its composition, the precursor doesn't go on depositing with its residues, and no one foreign solid stays favoured, with over one atom a nm² of its foreign elements on the face, through all the doses (in unlimited growth, the precursor's) of the last cycle, or of most of the last ones where they swing. One usually is after some dose, so a real film may be impure. Growth doesn't count as self-limited where a longer dose of the precursor, or of a co-reactant with Al or Zn, was found to raise the deposit steeply, to several layers. All four functionals put every checked deposition from a halide, a carbonyl or RuO4 too far uphill, by about half of its enthalpy's mean size, so a lack of growth, or etching, may be false even where they agree. This model missed our pass mark against published processes (70% of each outcome right, and temperatures within 50 K, better than guessing their median and 75% in order). So did an earlier version, whose cases guided its changes. It ran at its own doses, on flat faces, and is fitted to no case, but wasn't built blind to any. Growth counted, self-limited or not, at any temperature that the paper tried, unless one foreign solid stayed favoured. The figures are rev-vdW-DF2's. Its new cases are too few for a pass. Of 6 processes that grew the metal, it grew it in 3, but all of those are just old cases with one more dose. In 6 that grew an oxide or a nitride, it grew no metal, but nothing else either. For 7 precursors, its temperatures of decomposition were a mean 219 K from the published ones (42% of the absolute temperature; +162 K with its sign), or 120 K (23%; +40 K) if their carbon can become graphite, against 85 K for guessing their median. Many of the published ones are only upper bounds, and one is disputed. On the old cases, which are no test of the changes, it grew the metal in 19 of the 24 that did (RPBE in 4, and rev-vdW-DF2 in 2 if every adsorbate crowds every other), and wrongly in 3 of the 11 that didn't. It was off by 78 K (16%; +58 K) in 18 lowest reported temperatures of growth, against 47 K for guessing, and by 267 K (50%; +255 K) in 8 of decomposition, or 126 K (24%; +37 K) with graphite, against 86 K. Temperatures outside 50 to 650 °C count as those ends, and without graphite 9 of the 15 precursors didn't decompose below 650 °C. Most of the processes that grew the metal burn the ligands of Ru, Rh or Ir, and none confirms the model's growth from a chloride, or of a silicide or an aluminide. The model also missed our pass mark on published processes for Co, Cu, Ni, Pt, W and four nitrides, with no silicide or aluminide among them. They were listed beforehand, but the model was then changed after runs on closely related cycles, and a few weren't calculated. In rev-vdW-DF2 it grew the metal in 13 of 15 that did (7 if every adsorbate crowds every other, and 4 in RPBE), though two of those were only a Cu precursor's own decomposition. The count stayed at 13 until more of nitrogen's steps were added, which made it 14, but that came after these results had been seen, so the gain is no test. It grew the metal in just 2 of 12 more that had been set aside as poorer tests. It grew a conducting nitride in 2 of 10 that did, and only from 450 °C. Of 28 that gave an oxide, another nitride or nothing, it wrongly grew the conductor in 11 (4 with that crowding), and nothing in 14. With O₂ or O₃ as the only co-reactant, all 12 processes of Co, Cu, Ni and W really gave oxides, but it gave the metal in 7. It was off by a mean 122 K (23% of the absolute temperature; +89 K with its sign) in 11 lowest reported temperatures of growth, most of all on the nitrides, against 79 K for guessing their median. In 11 temperatures of decomposition, many only bounds and none on Cu or Ni, it was off by 264 K (51%; +264 K), or 135 K (26%; +84 K) with graphite, against 66 K. Those figures count as 650 °C the 2 that didn't grow below that, and the 7 that didn't decompose (1 with graphite)."], "members": [{"member": "Mo((CH3)3CN)2(N(CH3)2)2", "note": "None up to 923 K in RPBE. Perhaps lower in rev-vdW-DF2, r²SCAN+rVV10 and optB88-vdW. Any metal from the precursor by itself grows at this compound face's rates, though it would soon cover the face, so such growth may be false. The precursor's carbon has no sink in the model's main runs, so any that stays shuts the face, and limits the growth by assumption. A lack of deposition by the precursor alone, or a window's upper end, is therefore no sign that it's stable. In the other limit, if its carbon can also become graphite with no barrier, which may be too easy, the precursor alone first goes on depositing at 400 °C in rev-vdW-DF2. Only bare C atoms and chains become graphite, so any other fragments can jam the face, and delay that by over 100 K.", "rev-vdW-DF2": 323.0, "r²SCAN+rVV10": 323.0, "optB88-vdW": 323.0}, {"member": "Mo(C6H6)2", "note": "None up to 923 K in RPBE. Perhaps lower in rev-vdW-DF2, r²SCAN+rVV10 and optB88-vdW. The precursor's carbon has no sink in the model's main runs, so any that stays shuts the face, and limits the growth by assumption. A lack of deposition by the precursor alone, or a window's upper end, is therefore no sign that it's stable. In the other limit, if its carbon can also become graphite with no barrier, which may be too easy, the precursor alone first goes on depositing at 475 °C in rev-vdW-DF2. Only bare C atoms and chains become graphite, so any other fragments can jam the face, and delay that by over 100 K.", "rev-vdW-DF2": 323.0, "r²SCAN+rVV10": 323.0, "optB88-vdW": 323.0}, {"member": "Mo(CO)6", "note": "None up to 923 K in RPBE. Any metal from the precursor by itself grows at this compound face's rates, though it would soon cover the face, so such growth may be false. The precursor's carbon has no sink in the model's main runs, so any that stays shuts the face, and limits the growth by assumption. A lack of deposition by the precursor alone, or a window's upper end, is therefore no sign that it's stable. In the other limit, if its carbon can also become graphite with no barrier, which may be too easy, the precursor alone first goes on depositing at 225 °C in rev-vdW-DF2. Only bare C atoms and chains become graphite, so any other fragments can jam the face, and delay that by over 100 K.", "rev-vdW-DF2": 748.0, "r²SCAN+rVV10": 748.0, "optB88-vdW": 748.0}, {"member": "Mo(N(CH3)2)4", "note": "None up to 923 K in RPBE. Perhaps lower in rev-vdW-DF2, r²SCAN+rVV10 and optB88-vdW. Any metal from the precursor by itself grows at this compound face's rates, though it would soon cover the face, so such growth may be false. The precursor's carbon has no sink in the model's main runs, so any that stays shuts the face, and limits the growth by assumption. A lack of deposition by the precursor alone, or a window's upper end, is therefore no sign that it's stable. In the other limit, if its carbon can also become graphite with no barrier, which may be too easy, the precursor alone first goes on depositing at 225 °C in rev-vdW-DF2. Only bare C atoms and chains become graphite, so any other fragments can jam the face, and delay that by over 100 K.", "rev-vdW-DF2": 323.0, "r²SCAN+rVV10": 323.0, "optB88-vdW": 323.0}, {"member": "MoH2Cp2", "note": "Perhaps lower in rev-vdW-DF2, r²SCAN+rVV10, optB88-vdW and RPBE. As the precursor lands, a ligand already lets go of much of its hold on the metal, so its binding includes that, and its first barriers aren't those of the whole molecule. Whether a search finds such a form is partly chance, and can make similar precursors' binding differ by over 2 eV. The precursor's carbon has no sink in the model's main runs, so any that stays shuts the face, and limits the growth by assumption. A lack of deposition by the precursor alone, or a window's upper end, is therefore no sign that it's stable. In the other limit, if its carbon can also become graphite with no barrier, which may be too easy, the precursor alone first goes on depositing at 575 °C in rev-vdW-DF2. Only bare C atoms and chains become graphite, so any other fragments can jam the face, and delay that by over 100 K.", "rev-vdW-DF2": 323.0, "r²SCAN+rVV10": 323.0, "optB88-vdW": 323.0, "RPBE": 323.0}], "agreement": {"margin": 25.0, "all methods but RPBE": {"on_each_member's_sign": {"agree": 5, "disagree": 0}, "on_each_pair's_order": {"agree": 4, "disagree": 0, "too_close_to_tell": 6}}, "all methods": {"on_each_member's_sign": {"agree": 5, "disagree": 0}, "on_each_pair's_order": {"agree": 4, "disagree": 0, "too_close_to_tell": 6}}, "r²SCAN+rVV10 against rev-vdW-DF2": {"on_each_member's_sign": {"agree": 5, "disagree": 0}, "on_each_pair's_order": {"agree": 4, "disagree": 0, "too_close_to_tell": 6}, "mean_difference": 0.0, "mean_absolute_difference_as_percent_of_the_mean_size": 0.0, "mean_absolute_difference_in_changes_between_members_as_percent_of_their_mean_size": 0.0}, "optB88-vdW against rev-vdW-DF2": {"on_each_member's_sign": {"agree": 5, "disagree": 0}, "on_each_pair's_order": {"agree": 4, "disagree": 0, "too_close_to_tell": 6}, "mean_difference": 0.0, "mean_absolute_difference_as_percent_of_the_mean_size": 0.0, "mean_absolute_difference_in_changes_between_members_as_percent_of_their_mean_size": 0.0}}}, {"quantity": "the lowest temperature at which the precursor by itself goes on depositing if its carbon can also become graphite with no barrier, in K", "methods_and_checks": ["Our own mean-field simulations of thermal ALD on one face of the film, every 25 °C from 50 to 650 °C, with rate constants from plane-wave DFT: rev-vdW-DF2's structures and vibrations, and each functional's single points. Doses are 10 Pa of the precursor for 2 s and 100 Pa of each co-reactant for 10 s. optB88-vdW is close kin to rev-vdW-DF2, and RPBE has no dispersion, which can give a molecule a false barrier to landing. The model has only the film's own surface and buries free carbon only where a quantity says so, so it can miss the decomposition that ends a real window. It assumes that by-products never return, so that an uphill cycle can run, that a dose of Si or B limits itself, and that just one layer of a compound film can react in a cycle, and mixes freely. It also assumes that H and a co-reactant's own species don't crowd the precursor's, though in DFT's layers they do. Many windows rest on that, so a note gives rev-vdW-DF2's value with shared crowding where it differs. Each cycle has its own list of steps, whose choice can change a carbon-bearing precursor's growth hundreds of times, and decide whether there is any. A full layer can jam, since a step's products need their whole size in it, which can give a false lack of growth. Growth can be very sensitive to those sizes: making one residue 7% smaller cut one cycle's a hundredfold, and giving fragments that differ only in H their own sizes, in place of one, moved some onsets by over 200 K, in several functionals alike. Growth counts as the film's where it's near its composition, the precursor doesn't go on depositing with its residues, and no one foreign solid stays favoured, with over one atom a nm² of its foreign elements on the face, through all the doses (in unlimited growth, the precursor's) of the last cycle, or of most of the last ones where they swing. One usually is after some dose, so a real film may be impure. Growth doesn't count as self-limited where a longer dose of the precursor, or of a co-reactant with Al or Zn, was found to raise the deposit steeply, to several layers. All four functionals put every checked deposition from a halide, a carbonyl or RuO4 too far uphill, by about half of its enthalpy's mean size, so a lack of growth, or etching, may be false even where they agree. This model missed our pass mark against published processes (70% of each outcome right, and temperatures within 50 K, better than guessing their median and 75% in order). So did an earlier version, whose cases guided its changes. It ran at its own doses, on flat faces, and is fitted to no case, but wasn't built blind to any. Growth counted, self-limited or not, at any temperature that the paper tried, unless one foreign solid stayed favoured. The figures are rev-vdW-DF2's. Its new cases are too few for a pass. Of 6 processes that grew the metal, it grew it in 3, but all of those are just old cases with one more dose. In 6 that grew an oxide or a nitride, it grew no metal, but nothing else either. For 7 precursors, its temperatures of decomposition were a mean 219 K from the published ones (42% of the absolute temperature; +162 K with its sign), or 120 K (23%; +40 K) if their carbon can become graphite, against 85 K for guessing their median. Many of the published ones are only upper bounds, and one is disputed. On the old cases, which are no test of the changes, it grew the metal in 19 of the 24 that did (RPBE in 4, and rev-vdW-DF2 in 2 if every adsorbate crowds every other), and wrongly in 3 of the 11 that didn't. It was off by 78 K (16%; +58 K) in 18 lowest reported temperatures of growth, against 47 K for guessing, and by 267 K (50%; +255 K) in 8 of decomposition, or 126 K (24%; +37 K) with graphite, against 86 K. Temperatures outside 50 to 650 °C count as those ends, and without graphite 9 of the 15 precursors didn't decompose below 650 °C. Most of the processes that grew the metal burn the ligands of Ru, Rh or Ir, and none confirms the model's growth from a chloride, or of a silicide or an aluminide. The model also missed our pass mark on published processes for Co, Cu, Ni, Pt, W and four nitrides, with no silicide or aluminide among them. They were listed beforehand, but the model was then changed after runs on closely related cycles, and a few weren't calculated. In rev-vdW-DF2 it grew the metal in 13 of 15 that did (7 if every adsorbate crowds every other, and 4 in RPBE), though two of those were only a Cu precursor's own decomposition. The count stayed at 13 until more of nitrogen's steps were added, which made it 14, but that came after these results had been seen, so the gain is no test. It grew the metal in just 2 of 12 more that had been set aside as poorer tests. It grew a conducting nitride in 2 of 10 that did, and only from 450 °C. Of 28 that gave an oxide, another nitride or nothing, it wrongly grew the conductor in 11 (4 with that crowding), and nothing in 14. With O₂ or O₃ as the only co-reactant, all 12 processes of Co, Cu, Ni and W really gave oxides, but it gave the metal in 7. It was off by a mean 122 K (23% of the absolute temperature; +89 K with its sign) in 11 lowest reported temperatures of growth, most of all on the nitrides, against 79 K for guessing their median. In 11 temperatures of decomposition, many only bounds and none on Cu or Ni, it was off by 264 K (51%; +264 K), or 135 K (26%; +84 K) with graphite, against 66 K. Those figures count as 650 °C the 2 that didn't grow below that, and the 7 that didn't decompose (1 with graphite)."], "members": [{"member": "Mo((CH3)3CN)2(N(CH3)2)2", "note": "No temperature can be given in RPBE. Any metal from the precursor by itself grows at this compound face's rates, though it would soon cover the face, so such growth may be false. The precursor's carbon has no sink in the model's main runs, so any that stays shuts the face, and limits the growth by assumption. A lack of deposition by the precursor alone, or a window's upper end, is therefore no sign that it's stable. In the other limit, if its carbon can also become graphite with no barrier, which may be too easy, the precursor alone first goes on depositing at 400 °C in rev-vdW-DF2. Only bare C atoms and chains become graphite, so any other fragments can jam the face, and delay that by over 100 K.", "rev-vdW-DF2": 673.0, "r²SCAN+rVV10": 873.0, "optB88-vdW": 673.0}, {"member": "Mo(C6H6)2", "note": "No temperature can be given in RPBE. With shared crowding, 723 K. The precursor's carbon has no sink in the model's main runs, so any that stays shuts the face, and limits the growth by assumption. A lack of deposition by the precursor alone, or a window's upper end, is therefore no sign that it's stable. In the other limit, if its carbon can also become graphite with no barrier, which may be too easy, the precursor alone first goes on depositing at 475 °C in rev-vdW-DF2. Only bare C atoms and chains become graphite, so any other fragments can jam the face, and delay that by over 100 K.", "rev-vdW-DF2": 748.0, "r²SCAN+rVV10": 823.0, "optB88-vdW": 748.0}, {"member": "Mo(CO)6", "note": "No temperature can be given in RPBE. Any metal from the precursor by itself grows at this compound face's rates, though it would soon cover the face, so such growth may be false. The precursor's carbon has no sink in the model's main runs, so any that stays shuts the face, and limits the growth by assumption. A lack of deposition by the precursor alone, or a window's upper end, is therefore no sign that it's stable. In the other limit, if its carbon can also become graphite with no barrier, which may be too easy, the precursor alone first goes on depositing at 225 °C in rev-vdW-DF2. Only bare C atoms and chains become graphite, so any other fragments can jam the face, and delay that by over 100 K.", "rev-vdW-DF2": 498.0, "r²SCAN+rVV10": 523.0, "optB88-vdW": 498.0}, {"member": "Mo(N(CH3)2)4", "note": "No temperature can be given in RPBE. Any metal from the precursor by itself grows at this compound face's rates, though it would soon cover the face, so such growth may be false. The precursor's carbon has no sink in the model's main runs, so any that stays shuts the face, and limits the growth by assumption. A lack of deposition by the precursor alone, or a window's upper end, is therefore no sign that it's stable. In the other limit, if its carbon can also become graphite with no barrier, which may be too easy, the precursor alone first goes on depositing at 225 °C in rev-vdW-DF2. Only bare C atoms and chains become graphite, so any other fragments can jam the face, and delay that by over 100 K.", "rev-vdW-DF2": 498.0, "r²SCAN+rVV10": 523.0, "optB88-vdW": 473.0}, {"member": "MoH2Cp2", "note": "No temperature can be given in r²SCAN+rVV10. As the precursor lands, a ligand already lets go of much of its hold on the metal, so its binding includes that, and its first barriers aren't those of the whole molecule. Whether a search finds such a form is partly chance, and can make similar precursors' binding differ by over 2 eV. The precursor's carbon has no sink in the model's main runs, so any that stays shuts the face, and limits the growth by assumption. A lack of deposition by the precursor alone, or a window's upper end, is therefore no sign that it's stable. In the other limit, if its carbon can also become graphite with no barrier, which may be too easy, the precursor alone first goes on depositing at 575 °C in rev-vdW-DF2. Only bare C atoms and chains become graphite, so any other fragments can jam the face, and delay that by over 100 K.", "rev-vdW-DF2": 848.0, "optB88-vdW": 873.0, "RPBE": 823.0}], "agreement": {"margin": 25.0, "all methods but RPBE": {"on_each_member's_sign": {"agree": 5, "disagree": 0}, "on_each_pair's_order": {"agree": 8, "disagree": 1, "too_close_to_tell": 1}}, "all methods": {"on_each_member's_sign": {"agree": 5, "disagree": 0}, "on_each_pair's_order": {"agree": 8, "disagree": 1, "too_close_to_tell": 1}}, "optB88-vdW against rev-vdW-DF2": {"on_each_member's_sign": {"agree": 5, "disagree": 0}, "on_each_pair's_order": {"agree": 9, "disagree": 0, "too_close_to_tell": 1}, "mean_difference": 0.0, "mean_absolute_difference_as_percent_of_the_mean_size": 1.5, "mean_absolute_difference_in_changes_between_members_as_percent_of_their_mean_size": 10.5}, "r²SCAN+rVV10 against rev-vdW-DF2": {"on_each_member's_sign": {"agree": 4, "disagree": 0}, "on_each_pair's_order": {"agree": 4, "disagree": 1, "too_close_to_tell": 1}, "mean_difference": 81.2, "mean_absolute_difference_as_percent_of_the_mean_size": 13.4, "mean_absolute_difference_in_changes_between_members_as_percent_of_their_mean_size": 62.2}}}, {"quantity": "the width of the film's window of self-limited growth up to 400 °C, in K (25 for each temperature in it)", "methods_and_checks": ["Our own mean-field simulations of thermal ALD on one face of the film, every 25 °C from 50 to 650 °C, with rate constants from plane-wave DFT: rev-vdW-DF2's structures and vibrations, and each functional's single points. Doses are 10 Pa of the precursor for 2 s and 100 Pa of each co-reactant for 10 s. optB88-vdW is close kin to rev-vdW-DF2, and RPBE has no dispersion, which can give a molecule a false barrier to landing. The model has only the film's own surface and buries free carbon only where a quantity says so, so it can miss the decomposition that ends a real window. It assumes that by-products never return, so that an uphill cycle can run, that a dose of Si or B limits itself, and that just one layer of a compound film can react in a cycle, and mixes freely. It also assumes that H and a co-reactant's own species don't crowd the precursor's, though in DFT's layers they do. Many windows rest on that, so a note gives rev-vdW-DF2's value with shared crowding where it differs. Each cycle has its own list of steps, whose choice can change a carbon-bearing precursor's growth hundreds of times, and decide whether there is any. A full layer can jam, since a step's products need their whole size in it, which can give a false lack of growth. Growth can be very sensitive to those sizes: making one residue 7% smaller cut one cycle's a hundredfold, and giving fragments that differ only in H their own sizes, in place of one, moved some onsets by over 200 K, in several functionals alike. Growth counts as the film's where it's near its composition, the precursor doesn't go on depositing with its residues, and no one foreign solid stays favoured, with over one atom a nm² of its foreign elements on the face, through all the doses (in unlimited growth, the precursor's) of the last cycle, or of most of the last ones where they swing. One usually is after some dose, so a real film may be impure. Growth doesn't count as self-limited where a longer dose of the precursor, or of a co-reactant with Al or Zn, was found to raise the deposit steeply, to several layers. All four functionals put every checked deposition from a halide, a carbonyl or RuO4 too far uphill, by about half of its enthalpy's mean size, so a lack of growth, or etching, may be false even where they agree. This model missed our pass mark against published processes (70% of each outcome right, and temperatures within 50 K, better than guessing their median and 75% in order). So did an earlier version, whose cases guided its changes. It ran at its own doses, on flat faces, and is fitted to no case, but wasn't built blind to any. Growth counted, self-limited or not, at any temperature that the paper tried, unless one foreign solid stayed favoured. The figures are rev-vdW-DF2's. Its new cases are too few for a pass. Of 6 processes that grew the metal, it grew it in 3, but all of those are just old cases with one more dose. In 6 that grew an oxide or a nitride, it grew no metal, but nothing else either. For 7 precursors, its temperatures of decomposition were a mean 219 K from the published ones (42% of the absolute temperature; +162 K with its sign), or 120 K (23%; +40 K) if their carbon can become graphite, against 85 K for guessing their median. Many of the published ones are only upper bounds, and one is disputed. On the old cases, which are no test of the changes, it grew the metal in 19 of the 24 that did (RPBE in 4, and rev-vdW-DF2 in 2 if every adsorbate crowds every other), and wrongly in 3 of the 11 that didn't. It was off by 78 K (16%; +58 K) in 18 lowest reported temperatures of growth, against 47 K for guessing, and by 267 K (50%; +255 K) in 8 of decomposition, or 126 K (24%; +37 K) with graphite, against 86 K. Temperatures outside 50 to 650 °C count as those ends, and without graphite 9 of the 15 precursors didn't decompose below 650 °C. Most of the processes that grew the metal burn the ligands of Ru, Rh or Ir, and none confirms the model's growth from a chloride, or of a silicide or an aluminide. The model also missed our pass mark on published processes for Co, Cu, Ni, Pt, W and four nitrides, with no silicide or aluminide among them. They were listed beforehand, but the model was then changed after runs on closely related cycles, and a few weren't calculated. In rev-vdW-DF2 it grew the metal in 13 of 15 that did (7 if every adsorbate crowds every other, and 4 in RPBE), though two of those were only a Cu precursor's own decomposition. The count stayed at 13 until more of nitrogen's steps were added, which made it 14, but that came after these results had been seen, so the gain is no test. It grew the metal in just 2 of 12 more that had been set aside as poorer tests. It grew a conducting nitride in 2 of 10 that did, and only from 450 °C. Of 28 that gave an oxide, another nitride or nothing, it wrongly grew the conductor in 11 (4 with that crowding), and nothing in 14. With O₂ or O₃ as the only co-reactant, all 12 processes of Co, Cu, Ni and W really gave oxides, but it gave the metal in 7. It was off by a mean 122 K (23% of the absolute temperature; +89 K with its sign) in 11 lowest reported temperatures of growth, most of all on the nitrides, against 79 K for guessing their median. In 11 temperatures of decomposition, many only bounds and none on Cu or Ni, it was off by 264 K (51%; +264 K), or 135 K (26%; +84 K) with graphite, against 66 K. Those figures count as 650 °C the 2 that didn't grow below that, and the 7 that didn't decompose (1 with graphite)."], "members": [{"member": "Mo((CH3)3CN)2(N(CH3)2)2", "note": "Any metal from the precursor by itself grows at this compound face's rates, though it would soon cover the face, so such growth may be false. The precursor's carbon has no sink in the model's main runs, so any that stays shuts the face, and limits the growth by assumption. A lack of deposition by the precursor alone, or a window's upper end, is therefore no sign that it's stable. In the other limit, if its carbon can also become graphite with no barrier, which may be too easy, the precursor alone first goes on depositing at 400 °C in rev-vdW-DF2. Only bare C atoms and chains become graphite, so any other fragments can jam the face, and delay that by over 100 K.", "rev-vdW-DF2": 0.0, "r²SCAN+rVV10": 0.0, "optB88-vdW": 0.0, "RPBE": 0.0}, {"member": "Mo(C6H6)2", "note": "The precursor's carbon has no sink in the model's main runs, so any that stays shuts the face, and limits the growth by assumption. A lack of deposition by the precursor alone, or a window's upper end, is therefore no sign that it's stable. In the other limit, if its carbon can also become graphite with no barrier, which may be too easy, the precursor alone first goes on depositing at 475 °C in rev-vdW-DF2. Only bare C atoms and chains become graphite, so any other fragments can jam the face, and delay that by over 100 K.", "rev-vdW-DF2": 0.0, "r²SCAN+rVV10": 0.0, "optB88-vdW": 0.0, "RPBE": 0.0}, {"member": "Mo(CO)6", "note": "Any metal from the precursor by itself grows at this compound face's rates, though it would soon cover the face, so such growth may be false. The precursor's carbon has no sink in the model's main runs, so any that stays shuts the face, and limits the growth by assumption. A lack of deposition by the precursor alone, or a window's upper end, is therefore no sign that it's stable. In the other limit, if its carbon can also become graphite with no barrier, which may be too easy, the precursor alone first goes on depositing at 225 °C in rev-vdW-DF2. Only bare C atoms and chains become graphite, so any other fragments can jam the face, and delay that by over 100 K.", "rev-vdW-DF2": 0.0, "r²SCAN+rVV10": 0.0, "optB88-vdW": 0.0, "RPBE": 0.0}, {"member": "Mo(N(CH3)2)4", "note": "Any metal from the precursor by itself grows at this compound face's rates, though it would soon cover the face, so such growth may be false. The precursor's carbon has no sink in the model's main runs, so any that stays shuts the face, and limits the growth by assumption. A lack of deposition by the precursor alone, or a window's upper end, is therefore no sign that it's stable. In the other limit, if its carbon can also become graphite with no barrier, which may be too easy, the precursor alone first goes on depositing at 225 °C in rev-vdW-DF2. Only bare C atoms and chains become graphite, so any other fragments can jam the face, and delay that by over 100 K.", "rev-vdW-DF2": 0.0, "r²SCAN+rVV10": 0.0, "optB88-vdW": 0.0, "RPBE": 0.0}, {"member": "Mo(PF3)6", "rev-vdW-DF2": 0.0, "r²SCAN+rVV10": 0.0, "optB88-vdW": 0.0, "RPBE": 0.0}, {"member": "MoBr4", "note": "With shared crowding, 25 K. Any metal from the precursor by itself grows at this compound face's rates, though it would soon cover the face, so such growth may be false. MoBr3 leaves as fast as its vapour pressure in the model allows at 400 to 475 °C in r²SCAN+rVV10. That rate is an upper bound, and the pressure can be several powers of ten off, so any etching, onset or end of growth there is unsure.", "rev-vdW-DF2": 0.0, "r²SCAN+rVV10": 0.0, "optB88-vdW": 0.0, "RPBE": 0.0}, {"member": "MoCl4", "note": "With shared crowding, 100 K. MoCl3 leaves as fast as its vapour pressure in the model allows at 350 to 375 and 425 °C in r²SCAN+rVV10. That rate is an upper bound, and the pressure can be several powers of ten off, so any etching, onset or end of growth there is unsure.", "rev-vdW-DF2": 0.0, "r²SCAN+rVV10": 0.0, "optB88-vdW": 0.0, "RPBE": 0.0}, {"member": "MoCl5", "note": "With shared crowding, 100 K. MoCl4 leaves as fast as its vapour pressure in the model allows at 75 °C in optB88-vdW. That rate is an upper bound, and the pressure can be several powers of ten off, so any etching, onset or end of growth there is unsure. In rev-vdW-DF2 at 275 to 300 and 400 °C a dose converts or removes nearly all of the main solid in the one layer within reach, so with a deeper reach it might go on.", "rev-vdW-DF2": 0.0, "r²SCAN+rVV10": 0.0, "optB88-vdW": 0.0, "RPBE": 0.0}, {"member": "MoF5", "note": "With shared crowding, 175 K. Any metal from the precursor by itself grows at this compound face's rates, though it would soon cover the face, so such growth may be false. MoF3 or MoF4 leaves as fast as its vapour pressure in the model allows at 100 to 150 °C in rev-vdW-DF2; 200 to 325 and 475 °C in r²SCAN+rVV10; 150 to 250 °C in optB88-vdW. That rate is an upper bound, and the pressure can be several powers of ten off, so any etching, onset or end of growth there is unsure. At 75 °C in optB88-vdW the cycles don't settle, but swing, and their mean is given. Such swings need the model's uniform layer, and may not be real.", "rev-vdW-DF2": 0.0, "r²SCAN+rVV10": 0.0, "optB88-vdW": 0.0, "RPBE": 0.0}, {"member": "MoF6", "note": "With shared crowding, 50 K. MoF4 or MoF5 leaves as fast as its vapour pressure in the model allows at 100 to 125 °C in rev-vdW-DF2; 50 °C in r²SCAN+rVV10; 50 °C in optB88-vdW. That rate is an upper bound, and the pressure can be several powers of ten off, so any etching, onset or end of growth there is unsure. Near or below the simulated amounts of F*, DFT's layers rebuild the face or react, so their saturation is unsure, and a real face may go on reacting.", "rev-vdW-DF2": 0.0, "r²SCAN+rVV10": 0.0, "optB88-vdW": 0.0, "RPBE": 0.0}, {"member": "MoH2Cp2", "note": "As the precursor lands, a ligand already lets go of much of its hold on the metal, so its binding includes that, and its first barriers aren't those of the whole molecule. Whether a search finds such a form is partly chance, and can make similar precursors' binding differ by over 2 eV. The precursor's carbon has no sink in the model's main runs, so any that stays shuts the face, and limits the growth by assumption. A lack of deposition by the precursor alone, or a window's upper end, is therefore no sign that it's stable. In the other limit, if its carbon can also become graphite with no barrier, which may be too easy, the precursor alone first goes on depositing at 575 °C in rev-vdW-DF2. Only bare C atoms and chains become graphite, so any other fragments can jam the face, and delay that by over 100 K.", "rev-vdW-DF2": 0.0, "r²SCAN+rVV10": 0.0, "optB88-vdW": 0.0, "RPBE": 0.0}, {"member": "MoI4", "note": "Any metal from the precursor by itself grows at this compound face's rates, though it would soon cover the face, so such growth may be false. MoI3 leaves as fast as its vapour pressure in the model allows at 400 to 475 °C in rev-vdW-DF2; 425 to 575 °C in r²SCAN+rVV10; 425 to 500 °C in optB88-vdW. That rate is an upper bound, and the pressure can be several powers of ten off, so any etching, onset or end of growth there is unsure. In rev-vdW-DF2 MoI4's dose is over 10,000 times its vapour pressure at 50 to 75 °C, so it would probably just condense there. The model doesn't let it, so any growth there may be false.", "rev-vdW-DF2": 0.0, "r²SCAN+rVV10": 0.0, "optB88-vdW": 0.0, "RPBE": 0.0}, {"member": "MoO2Br2", "note": "MoO2Br or SiO leaves as fast as its vapour pressure in the model allows at 550 to 600 °C in rev-vdW-DF2; 500 and 550 to 650 °C in optB88-vdW; 425 to 475 °C in RPBE. That rate is an upper bound, and the pressure can be several powers of ten off, so any etching, onset or end of growth there is unsure. At 625 °C in optB88-vdW the cycles don't settle, but swing, and their mean is given. Such swings need the model's uniform layer, and may not be real.", "rev-vdW-DF2": 0.0, "r²SCAN+rVV10": 0.0, "optB88-vdW": 0.0, "RPBE": 0.0}, {"member": "MoO2Cl2", "note": "With shared crowding, 125 K. MoO2Cl or SiO leaves as fast as its vapour pressure in the model allows at 475 and 550 to 600 °C in rev-vdW-DF2; 550 to 650 °C in optB88-vdW; 425 to 475 °C in RPBE. That rate is an upper bound, and the pressure can be several powers of ten off, so any etching, onset or end of growth there is unsure. At 625 °C in optB88-vdW the cycles don't settle, but swing, and their mean is given. Such swings need the model's uniform layer, and may not be real.", "rev-vdW-DF2": 0.0, "r²SCAN+rVV10": 0.0, "optB88-vdW": 0.0, "RPBE": 0.0}, {"member": "MoOCl4", "note": "MoOCl3 or SiO leaves as fast as its vapour pressure in the model allows at 550 to 650 °C in rev-vdW-DF2; 50 and 550 to 650 °C in optB88-vdW. That rate is an upper bound, and the pressure can be several powers of ten off, so any etching, onset or end of growth there is unsure. At 325 and 400 °C in rev-vdW-DF2; 325 °C in optB88-vdW the cycles don't settle, but swing, and their mean is given. Such swings need the model's uniform layer, and may not be real. In rev-vdW-DF2 at 300 to 400 °C a dose converts or removes nearly all of the main solid in the one layer within reach, so with a deeper reach it might go on.", "rev-vdW-DF2": 0.0, "r²SCAN+rVV10": 0.0, "optB88-vdW": 0.0, "RPBE": 0.0}], "agreement": {"margin": 25.0, "all methods but RPBE": {"on_each_member's_sign": {"agree": 0, "disagree": 0, "too_close_to_tell": 15}, "on_each_pair's_order": {"agree": 0, "disagree": 0, "too_close_to_tell": 105}}, "all methods": {"on_each_member's_sign": {"agree": 0, "disagree": 0, "too_close_to_tell": 15}, "on_each_pair's_order": {"agree": 0, "disagree": 0, "too_close_to_tell": 105}}, "r²SCAN+rVV10 against rev-vdW-DF2": {"on_each_member's_sign": {"agree": 0, "disagree": 0, "too_close_to_tell": 15}, "on_each_pair's_order": {"agree": 0, "disagree": 0, "too_close_to_tell": 105}, "mean_difference": 0.0, "mean_absolute_difference_as_percent_of_the_mean_size": null, "mean_absolute_difference_in_changes_between_members_as_percent_of_their_mean_size": null}, "optB88-vdW against rev-vdW-DF2": {"on_each_member's_sign": {"agree": 0, "disagree": 0, "too_close_to_tell": 15}, "on_each_pair's_order": {"agree": 0, "disagree": 0, "too_close_to_tell": 105}, "mean_difference": 0.0, "mean_absolute_difference_as_percent_of_the_mean_size": null, "mean_absolute_difference_in_changes_between_members_as_percent_of_their_mean_size": null}, "RPBE against rev-vdW-DF2": {"on_each_member's_sign": {"agree": 0, "disagree": 0, "too_close_to_tell": 15}, "on_each_pair's_order": {"agree": 0, "disagree": 0, "too_close_to_tell": 105}, "mean_difference": 0.0, "mean_absolute_difference_as_percent_of_the_mean_size": null, "mean_absolute_difference_in_changes_between_members_as_percent_of_their_mean_size": null}}}]}